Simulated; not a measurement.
{"formula": "SrGe6N8", "space_group": "Imm2", "property": "dielectric response", "method": {"name": "r²SCAN perturbation theory, at 0 K", "program": "dft", "known_error": "In our tests against measurements, in r²SCAN, electronic permittivities of main-group and closed-shell compounds were typically 4% too high (65 crystals), and static ones under 20 were 4% off (85, mostly measured at room temperature)."}, "notes": ["The indices and the reflectance, at normal incidence, hold well below the gap and above the vibrations, and the polarisability is by Clausius and Mossotti's relation. A single permittivity is a mean over directions, and the single index and the reflectance follow from the mean electronic permittivity. The principal indices are listed lowest first, and the birefringence is their spread.", "Tensors have x along a and y in the plane of a and b, and a Born tensor is that of the atom at its site's listed position, with a row for each direction of the field. An element's sites are numbered in the structure's order.", "The listed frequencies are harmonic, at Γ and transverse, with each degenerate set given once. Stability away from Γ wasn't calculated.", "The static permittivity is for a cell that keeps its shape, so it leaves out any part from a piezoelectric strain.", "The remaining notes are on the crystal's structure and ground state.", "The gap in r²SCAN is typically 20 to 30% too narrow, by our tests."], "caution": "Some of these results are doubtful; see the notes after them.", "structure": {"cell": {"a": 8.277, "b": 9.698, "c": 5.081}, "sites": [["Sr", "2a", 0, 0, 0], ["Ge", "4d", 0, 0.3754, 0.4875], ["Ge", "8e", 0.2054, 0.3406, -0.0003], ["N", "4c", 0.1989, 0, 0.5889], ["N", "4d", 0, 0.3088, 0.1457], ["N", "8e", 0.1871, 0.3096, 0.6407]], "relaxed_in": "r²SCAN", "starting_structure": "a guess, made by putting other elements into another crystal's structure, and relaxing or resizing it with learned potentials"}, "values": {"static_permittivity": 17.8, "electronic_permittivity": 5.01, "ionic_permittivity": 12.8, "refractive_index": 2.24, "principal_refractive_indices": [2.212, 2.237, 2.263], "birefringence": 0.052, "reflectance_below_the_gap": 0.146, "electronic_polarisability_Å3_per_formula_unit": 27.8, "static_permittivity_tensor": [[22.6, 0, 0], [0, 16.8, 0], [0, 0, 13.9]], "electronic_permittivity_tensor": [[4.89, 0, 0], [0, 5.12, 0], [0, 0, 5.0]], "born_charges_e": [{"site": "Sr", "mean": 2.72, "tensor": [[2.99, 0, 0], [0, 2.54, 0], [0, 0, 2.62]]}, {"site": "Ge1", "mean": 2.64, "tensor": [[2.93, 0, 0], [0, 2.38, -0.4], [0, -0.28, 2.62]]}, {"site": "Ge2", "mean": 3.24, "tensor": [[2.98, -0.43, 0.02], [-0.12, 3.44, 0.23], [-0.14, -0.08, 3.29]]}, {"site": "N1", "mean": -2.44, "tensor": [[-2.05, 0, 0.19], [0, -3.26, 0], [0.05, 0, -1.99]]}, {"site": "N2", "mean": -2.65, "tensor": [[-3.2, 0, 0], [0, -2.0, -0.35], [0, -0.29, -2.74]]}, {"site": "N3", "mean": -2.69, "tensor": [[-2.57, 0.94, -0.14], [0.87, -2.63, -0.37], [-0.27, -0.17, -2.89]]}], "infrared_active_frequencies_cm-1": [55, 64, 80, 168, 169, 189, 201, 218, 232, 277, 281, 283, 287, 305, 318, 339, 354, 356, 401, 417, 419, 583, 608, 679, 695, 724, 767, 796, 798, 815, 832, 834, 872], "permittivity_that_each_adds": [4.55, 2.33, 1.53, 0.27, 0.23, 0.01, 0.22, 0.16, 0.04, 0.23, 0.19, 0.09, 0.02, 0.05, 0.0, 0.17, 0.2, 0.16, 0.04, 0.04, 0.35, 0.17, 0.07, 0.17, 0.55, 0.56, 0.05, 0.24, 0.0, 0.02, 0.0, 0.0, 0.07], "other_optical_frequencies_cm-1": [168, 187, 206, 221, 330, 730, 738, 812, 901], "highest_polar_longitudinal_frequency_cm-1": 923}, "ground_state": {"method": "r²SCAN", "program": "dft", "energy_above_hull_meV_per_atom": 0, "magnetic_order": "none"}, "notes_on_the_results": {"notes": ["The k-mesh may be coarse for the vibrations. It wasn't refined further, since a small error in their forces would change the static permittivity by under 4%.", "Of the 12.8 that the ions add to the mean permittivity, 4.55 comes from the vibration at 55 cm⁻¹ (kinetic energy 82% Sr), 2.33 from that at 64 cm⁻¹ (84% Sr and 12% Ge) and 1.53 from that at 80 cm⁻¹ (84% Sr and 10% Ge). The polar vibrations' mean frequency, weighted by what each adds and taken over inverse squares, is 73 cm⁻¹.", "The lowest optical vibration's kinetic energy is 82% Sr, and the highest one's 94% N."]}, "run_times": {"this_property": ["r²SCAN DFPT Γ-point phonons, permittivity and Born charges with their ground state (15 atoms, 45 k-points, further k-points of its own for the field's response): 34 s on 16 vCPUs (AMD EPYC)."]}}